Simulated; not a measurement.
{"formula": "KSrCuF6", "space_group": "P312", "property": "altermagnetism and spin splitting", "method": {"name": "r²SCAN", "program": "dft", "known_error": "Its classing of a given order agreed with a second analysis for all 137 antiferromagnets in our tests, so it is as sure as the calculated order and structure."}, "notes": ["In the calculated order, spins are opposed in all of the Cu–Cu pairs at 4.96 Å and in none at 5.78 Å. The real crystal's pattern can be another.", "The remaining notes are on the crystal's structure and ground state.", "r²SCAN can choose the wrong magnetic order, or give one to a crystal that really has none."], "caution": "The crystal's structure or ground state is in some doubt; see the notes after the results.", "structure": {"cell": {"a": 5.779, "c": 4.964}, "sites": [["K", "1a", 0, 0, 0], ["Sr", "1d", "1/3", "2/3", 0.5], ["Cu", "1e", "2/3", "1/3", 0], ["F", "6l", 0.4128, 0.0522, 0.777]], "relaxed_in": "r²SCAN", "starting_structure": "a guess, made by putting other elements into a known structure and scaling its cell"}, "values": {"is_altermagnet": false, "largest_spin_moment_within_a_sphere_μB": 1.23}, "ground_state": {"method": "r²SCAN", "program": "dft", "energy_above_hull_meV_per_atom": 86, "magnetic_order": "antiferromagnetic"}, "notes_on_the_results": {"notes": ["It isn't an altermagnet, since a translation takes one spin's atoms to the other's, which makes the two spins' bands the same at every k-point. None of the orders that were searched is one.", "The remaining notes are on the crystal's structure and ground state.", "Without a U, the gap in r²SCAN of a compound with moments on an open d shell can be several times too narrow."]}}